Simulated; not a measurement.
{"property": "binding of a point defect to a dislocation", "host": "Nb", "host_structure": "bcc", "dislocation": "1/2⟨111⟩ screw dislocation", "burgers_vector": "1/2⟨111⟩, 2.83 Å long", "line": "⟨111⟩", "defect": "Mg in place of Nb", "series": ["Substitutes for Nb, and its vacancy, at the 1/2⟨111⟩ screw dislocation in Nb, by defect", "Mg in place of Nb at the dislocations of Nb, by dislocation", "Substitutional Mg at the 1/2⟨111⟩ screw dislocation in bcc elements, by host"], "definition": "The defect's energy in the perfect crystal less that at its best place found at the core, each over the same cell without it, so that a positive value means attraction. The defect is defined by the atoms added and removed, and may take any shape.", "cell": "A periodic cell of 405 atoms, 8.5 Å long along the line, has two straight dislocations of opposite sign. Each lies 20 Å from the nearest other, and the cell was strained to cancel its mean normal stresses across the line, which leaves shear stresses of up to 0.1 GPa. One dislocation takes the defect.", "method": "Plane-wave PAW DFT in our DFT code, at 0 K, with no vibrations or spin–orbit coupling. Every run has a cutoff of 330 eV (the middle of its fade, and below the program's default for many elements) and Gaussian smearing of 0.25 eV. PBEsol relaxed the structures, at its own lattice. The values in r²SCAN and RPBE are single points on those, scaled to each one's own volume. Each supercell's energy follows our DFT code's search for lower electronic states, magnetic ones included. The reference is a perfect supercell of 216 atoms with the same length along the line. Forces are under 0.02 eV/Å, with the atoms over 11 Å across the line from the defect held, on a 1×1×2 k-mesh that is shifted by a quarter step. Half-shifted meshes of 2×2×7 and 3×3×7 in the two cells, run from the same moments with no new search, change PBEsol's binding by +0.07 eV, which is added to each method's value. They also decide between places within 0.08 eV.", "search": "At the core the learned potential PET-MAD made 31 relaxations, from unlike sites and from random leaps. DFT relaxed 5 structures: the lowest of those and some sites picked for their strain or bonding. The perfect crystal was searched likewise, with 1 in DFT.", "known_errors": "This kind of calculation narrowly missed its check against measurements. r²SCAN gave 9 of 13 bindings within a factor of 1.5 (median error 18%), while H in Al, N in Fe, O in Ta and Ag in Al were 36 to 70% too weak. Differences between like cases had 13 of 16 signs right, but a median error of 53%, where 50% was allowed. That covers only the hosts Al, Fe, Ni, Cu, Ag, Ta and W. In a test with embedded-atom potentials, this cell bound a vacancy 1% more strongly in W and 7% more strongly in Fe than a cell over twice as wide. In 5 DFT repeats, a line at least half as long again changed the binding by 0.015 eV (3%) on average. In 11 random cases, a search twice as wide and from another seed changed none by over 0.03 eV (3%). On nine bindings in Al, Cu, Mo and W, eight of them in smaller cells, r²SCAN in VASP differed by 0.012 eV (2%) on average, and by at most 0.035 eV (9%). On 27 in Al, Nb and Ta it differed by 0.029 eV (4%) on average, and most for Fe, whose moments differed too: by 0.12 eV (14%) in Ta, and by 0.23 eV in Nb, where our DFT code found no binding. In 58 tests of r²SCAN, PBEsol and RPBE on small cells, these settings gave forces within 0.5% of those at 600 eV with the default cores.", "binding_energy_eV": {"PBEsol": 0.04, "r²SCAN": 0.01, "RPBE": 0.03}, "agreement": "At least one is within 0.03 eV of zero, so the sign is unsure. They span 0.03 eV, or 112% of their mean size.", "by_place": {"about": "PBEsol's binding at each unlike place that it relaxed, on the relaxations' mesh, plus the finer meshes' change of the best place's binding. So the other rows can be 0.1 eV off.", "columns": ["x from the core's middle (Å)", "y", "the clean site's volume (% over the crystal's)", "nearest atoms", "binding (eV)"], "rows": [[-1.2, -0.6, 2.8, "12 Nb at 2.80–3.36 Å", 0.04], [9.7, -9.7, 0.1, "14 Nb at 2.86–3.29 Å", 0.06, "between the dislocations"], [-2.6, 1.8, 0.8, "12 Nb at 2.81–3.27 Å", 0.04], [1.5, 8.8, -0.6, "14 Nb at 2.83–3.34 Å", -0.02], [-5.3, -2.9, 0.3, "14 Nb at 2.85–3.38 Å", -0.04]]}, "structures_in_PBEsol": {"about": "Of the main states. Atoms are given in Å from the guest, with z along the line, and at the core y normal to {110}. The crystal's nearest neighbours are 2.83 Å apart. A Löwdin charge depends on its basis, and suits only a comparison of the two places.", "clean_core": {"atoms_unlike_the_crystal's_by_common_neighbour_analysis_in_2.83_ang_of_line": {"other": 3}}, "at_the_core": {"ang_from_the_core's_middle": 1.4, "clean_site's_Voronoi_volume_percent_over_the_crystal's": 2.8, "nearest_atoms": "12 Nb at 2.80–3.36 Å", "ang_off_its_site": 0.03, "host_atoms_that_moved_over_0.3_bonds": 0, "Lowdin_charge_e": 1.16, "moment_added_to_the_cell_muB": 0.0, "atoms": ["Mg 0.00 0.00 0.00", "Nb 1.43 -2.37 -0.46", "Nb -1.33 2.44 0.40", "Nb 0.01 0.04 -2.85", "Nb 0.04 -0.01 2.86", "Nb 1.36 2.38 0.92", "Nb 2.74 -0.01 -0.98", "Nb -1.36 -2.32 1.14", "Nb -2.70 0.06 -1.16", "Nb -1.34 -2.25 -1.73", "Nb -2.64 0.04 1.69", "Nb 2.75 0.02 1.87", "Nb 1.39 2.37 -1.93", "Nb 1.42 -2.35 2.39", "Nb -1.33 2.43 -2.45", "Nb -1.31 2.38 3.23", "Nb 1.39 -2.30 -3.28"]}, "in_the_perfect_crystal": {"nearest_atoms": "14 Nb at 2.87–3.26 Å", "ang_off_its_site": 0.0, "host_atoms_that_moved_over_0.3_bonds": 0, "Lowdin_charge_e": 1.16, "moment_added_to_the_cell_muB": 0.0, "atoms": ["Mg 0.00 0.00 0.00", "Nb 0.00 0.00 2.87", "Nb 0.00 0.00 -2.87", "Nb -1.36 2.37 0.96", "Nb 1.36 -2.37 -0.96", "Nb 2.73 0.00 0.97", "Nb -2.73 0.00 -0.97", "Nb 1.37 2.36 -0.97", "Nb -1.37 -2.36 0.97", "Nb 2.66 0.00 -1.88", "Nb -2.66 0.00 1.88", "Nb 1.33 2.31 1.88", "Nb -1.33 -2.31 -1.88", "Nb -1.33 2.31 -1.88", "Nb 1.33 -2.31 1.88"]}}, "run_times": ["PBEsol relaxation of the host alone in the dipole's cell, with a search for lower electronic states, in our DFT code (405 atoms): 86 s on one H200.", "a search of a defect's sites and shapes, with the learned potential PET-MAD, 2 runs (216 to 405 atoms): 79 to 104 s each on 16 vCPUs (AMD EPYC, Intel Xeon).", "PBEsol relaxation of the defect in the dipole's cell, with a search for lower electronic states, in our DFT code, 5 runs (405 atoms): 78 to 86 s each on one H100.", "PBEsol single point of the host alone in the dipole's cell, on a finer mesh, in our DFT code (405 atoms): 27 s on one H200.", "PBEsol single point of the defect in the dipole's cell, on a finer mesh, in our DFT code, 3 runs (405 atoms): 28 to 31 s each on one H100.", "r²SCAN single point of the defect in the dipole's cell, with a search for lower electronic states, in our DFT code (405 atoms): 125 s on one H100.", "r²SCAN single point of the host alone in the dipole's cell, with a search for lower electronic states, in our DFT code (405 atoms): 124 s on one H100.", "RPBE single point of the defect in the dipole's cell, with a search for lower electronic states, in our DFT code (405 atoms): 72 s on one H100.", "RPBE single point of the host alone in the dipole's cell, with a search for lower electronic states, in our DFT code (405 atoms): 76 s on one H200.", "PBEsol relaxation of the host alone in the perfect supercell, with a search for lower electronic states, in our DFT code (216 atoms): 707 s on 16 vCPUs (AMD EPYC).", "PBEsol relaxation of the defect in the perfect supercell, with a search for lower electronic states, in our DFT code (216 atoms): 27 s on one H100.", "PBEsol single point of the host alone in the perfect supercell, on a finer mesh, in our DFT code (216 atoms): 22 s on one H200.", "PBEsol single point of the defect in the perfect supercell, on a finer mesh, in our DFT code (216 atoms): 20 s on one H100.", "r²SCAN single point of the defect in the perfect supercell, with a search for lower electronic states, in our DFT code (216 atoms): 41 s on one H100.", "r²SCAN single point of the host alone in the perfect supercell, with a search for lower electronic states, in our DFT code (216 atoms): 1,597 s on 16 vCPUs (AMD EPYC).", "RPBE single point of the defect in the perfect supercell, with a search for lower electronic states, in our DFT code (216 atoms): 26 s on one H100.", "RPBE single point of the host alone in the perfect supercell, with a search for lower electronic states, in our DFT code (216 atoms): 891 s on 16 vCPUs (AMD EPYC)."]}